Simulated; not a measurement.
{"formula": "K2AgP4O12", "space_group": "Cc", "property": "magnetic ground state among collinear orders", "method": {"name": "r²SCAN", "program": "dft", "known_error": "On insulators without a U in our tests, it told rightly whether a magnet has a net moment or is an antiferromagnet in 124 of 135, missed measured ordered moments by 0.4 μB on average, and gave an order to 9 of 22 that really have none. Its competing phases and elements may have used any of our builds. Put on one zero, their energies agreed within 0.13 meV per atom in nine of ten, but about one magnetic run in fifty ended in another state."}, "notes": ["The moments are spins alone, and a site's is that within a sphere whose radius is about 0.4 of its atom's shortest bond.", "A label such as O2 counts that element's sites, in the structure's order."], "caution": "Some of these results are doubtful; see the notes after them.", "structure": {"cell": {"a": 11.088, "b": 12.568, "c": 8.018, "beta": 100.51}, "sites": [["K", "4a", 0, 0.1248, 0], ["K", "4a", 0.1994, 0.3599, 0.812], ["Ag", "4a", 0.3671, 0.1602, 0.1502], ["P", "4a", 0.0372, 0.1587, 0.4734], ["P", "4a", 0.1855, 0.3181, 0.3265], ["P", "4a", 0.247, 0.0718, 0.7285], ["P", "4a", 0.4825, 0.0788, 0.6017], ["O", "4a", 0.0022, 0.3454, 0.9678], ["O", "4a", 0.0126, 0.2338, 0.6087], ["O", "4a", 0.0888, 0.2226, 0.3267], ["O", "4a", 0.0959, 0.4159, 0.2598], ["O", "4a", 0.1523, 0.0869, 0.5534], ["O", "4a", 0.2112, 0.1379, 0.8644], ["O", "4a", 0.2571, 0.0464, 0.2535], ["O", "4a", 0.2557, 0.2945, 0.1865], ["O", "4a", 0.2532, 0.3436, 0.4977], ["O", "4a", 0.371, 0.1207, 0.6851], ["O", "4a", 0.4407, 0.4129, 0.8845], ["O", "4a", 0.4692, 0.0372, 0.0589]], "relaxed_in": "r²SCAN", "starting_structure": "a guess, made by putting other elements into another crystal's structure, and relaxing or resizing it with learned potentials"}, "values": {"magnetic_order": "ferromagnetic", "kind_of_order_is_decided_in_this_method": false, "net_moment_μB_per_formula_unit": 1.0, "magnetisation_T": 0.042, "site_moments_μB": {"Ag": 0.54, "O2": 0.06, "O7": 0.08, "O8": 0.07, "O12": 0.08}, "list_of_orders": [{"order": "spins opposed in none of the Ag–Ag pairs at 5.68 Å and all at 6.62 Å", "energy_meV_per_magnetic_atom": -0.1}, {"order": "spins opposed in all of the Ag–Ag pairs at 5.68 Å and all at 6.62 Å", "energy_meV_per_magnetic_atom": -0.1}, {"order": "spins opposed in half of the Ag–Ag pairs at 5.68 Å and none at 6.62 Å", "energy_meV_per_magnetic_atom": 0.0}, {"order": "spins opposed in none of the Ag–Ag pairs at 5.68 Å and half at 6.62 Å", "energy_meV_per_magnetic_atom": 0.0}, {"order": "parallel spins", "energy_meV_per_magnetic_atom": 0}]}, "ground_state": {"method": "r²SCAN", "program": "dft", "energy_above_hull_meV_per_atom": 0}, "notes_on_the_results": {"notes": ["By their coarse meshes of k-points, the list's energies can be several meV off.", "The lowest orders that were compared lie within 1 meV per magnetic atom of each other, so in this method the crystal would order only below about 10 K, if at all, unless other pairs of spins couple more strongly.", "The magnetic order is undecided, since the lowest states are too close to rank with confidence. One of them has opposed spins and no net moment, and the values are for another.", "No state is clearly lower than this one, of those found from ten collinear starts. The list's distances and energies, per Ag, are from rougher runs with fewer k-points, on the structure relaxed from parallel spins. With the two compared states relaxed and with the full k-points, the lowest of them lies 0.1 meV per Ag below this state, which is too little to count. In the rougher runs, an opposed order at −0.1 meV per Ag has a gap in r²SCAN that is 0.08 eV wider than parallel spins'. The list leaves out further states, from 0.0 up.", "Without a U, the gap in r²SCAN of a compound with moments on an open d shell can be several times too narrow."]}}